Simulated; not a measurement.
{"formula": "ScVSn", "space_group": "P4/nmm", "property": "magnetic ground state among collinear orders", "method": {"name": "r²SCAN", "program": "dft", "known_error": "On metals of V to Ni other than oxides and halides in our tests, it told rightly whether a magnet has a net moment or is an antiferromagnet in 82 of 96, made strong magnets' net moments 14% too large on average, and gave moments to 13 of 22 that have no magnetic order. Its competing phases and elements may have used any of our builds. Put on one zero, their energies agreed within 0.13 meV per atom in nine of ten, but about one magnetic run in fifty ended in another state."}, "notes": ["The moments are spins alone, and a site's is that within a sphere whose radius is about 0.4 of its atom's shortest bond.", "The values with spin–orbit coupling rest on a further run, with no atom moved and the spins started along c. All the others leave it out.", "Plain r²SCAN's moments in the antiferromagnetic metals that we tested were about right where the measured ones are large, but 1 to 2 μB too high where those are about 2 μB or less. Plain r²SCAN also gives moments, small or large, to many metals that have no magnetic order.", "r²SCAN's large moments on V made several metals' volumes over 5% too large in our tests."], "caution": "Some of these results are doubtful; see the notes after them.", "structure": {"origin_choice": 2, "cell": {"a": 4.052, "c": 7.516}, "sites": [["Sc", "2c", 0.25, 0.25, 0.3403], ["V", "2a", 0.75, 0.25, 0], ["Sn", "2c", 0.25, 0.25, 0.7402]], "relaxed_in": "r²SCAN", "starting_structure": "a guess, made by putting other elements into a known structure and scaling its cell"}, "values": {"magnetic_order": "antiferromagnetic", "kind_of_order_is_decided_in_this_method": true, "net_moment_μB_per_formula_unit": 0.0, "site_moments_μB": {"V": [1.95, -1.95]}, "with_spin_orbit": {"sizes_of_spin_moments_μB": {"V": 1.95}}, "without_it_on_the_same_k_points": {"sizes_of_spin_moments_μB": {"V": 1.95}}, "list_of_orders": [{"order": "the ground state's order (spins opposed in all of the V–V pairs at 2.87 Å and none at 7.52 Å)", "energy_meV_per_magnetic_atom": -209}, {"order": "spins opposed in all of the V–V pairs at 2.87 Å and all at 7.52 Å", "energy_meV_per_magnetic_atom": -160}, {"order": "spins opposed in half of the V–V pairs at 2.87 Å and none at 7.52 Å", "energy_meV_per_magnetic_atom": -111}, {"order": "spins opposed in half of the V–V pairs at 2.87 Å and all at 7.52 Å", "energy_meV_per_magnetic_atom": -57}, {"order": "parallel spins (0.3 μB on V)", "energy_meV_per_magnetic_atom": 0}]}, "ground_state": {"method": "r²SCAN", "program": "dft", "energy_above_hull_meV_per_atom": 58}, "notes_on_the_results": {"notes": ["By their coarse meshes of k-points, the list's energies can be several meV off.", "Spins are opposed in all of the V–V pairs at 2.87 Å and in none at 4.05 Å. The spins form alternating (100) layers, 2.0 Å apart.", "This is the lowest state found from 23 collinear starts. The list's distances and energies, per V, are from rougher runs with fewer k-points, on one structure close to the final one. With the two compared states relaxed and with the full k-points, this state lies 174 meV per V below parallel spins."]}}